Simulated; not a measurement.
{"reaction": "TaBr5 + SiCl3 → TaBr4 + SiBrCl3", "what": "Abstraction in the gas: SiCl3 takes Br from Ta.", "about": "One reaction of two uncharged molecules in the gas. The first is a precursor for atomic layer or chemical vapour deposition, a fragment of one or the product of its earlier exchanges, and the other a co-reactant, etchant, by-product or radical that it may meet. Such reactions run where doses overlap, and are only analogues of those on a surface. The reaction was listed by rule, so the same pair may react faster in another way, and its molecules may never have been made. Each is taken as a monomer, though some, such as BH3 and many of Al's, dimerise. Formulas show which atoms are joined, and no multiple bonds.", "method": {"program": "PySCF 2.15.1, in Gaussian basis sets with density fitting. Elements beyond Kr have scalar-relativistic core potentials, and lighter ones no relativity.", "search": "The learned potential OrbMol-v2 searched each molecule's shapes, conformers and spins. It sought the path from random guesses with the bonds half made, and by drawing the free molecules together, and followed each saddle down on both sides. Isomers of one complex are taken to interconvert freely.", "structures": "The lowest few forms of each molecule and the lowest path's saddles were relaxed in ωB97X-D3(BJ), in def2-TZVP with def2-SVP on C and H. So were that path's intermediates, and the reactants' complex and the deepest one where the potential binds them by over 34 kJ/mol, in one whole spin. That functional also gave the harmonic vibrations (by finite differences), the dipoles, the Mayer bond orders and the Hirshfeld charges, whose free atoms are spherical, spin-restricted Hartree–Fock ones.", "energies": "Single points on those structures in def2-TZVPD, with no counterpoise correction. ωB97M-V is the main method, and each molecule has the spin that is lowest in it. Open shells are unrestricted, and so is a singlet saddle, pair's complex or molecule with a partly filled d shell, where ωB97X-D3(BJ) finds that lower. Those states were tested for stability only in that functional, from which the others start. The d⁰ molecules of Cr, Ru and Os were tested too, unless a doubt says otherwise, but are taken as open shells only where all four functionals prefer that by 8 kJ/mol or more, since exact exchange favours it. Other singlet molecules are restricted and untested. r²SCAN has no exact exchange, and usually puts barriers too low. Spin–orbit coupling is left out, but for the levels of free O, OH and halogen atoms, which are from separate first-order PBE0 runs in our DFT code.", "CCSD(T)": "On restricted Hartree–Fock orbitals with a frozen core, in def2-TZVPP, plus MP2's change on going to def2-QZVPP. It isn't extrapolated to a complete basis. Transition metals' outer s and p shells, and the d shells of Ga to Br and In to I, are correlated in these valence bases with no counterpoise correction, which overbinds their saddles and complexes (by up to 26 kJ/mol, or 39%, in a few tests in MP2).", "thermal_terms": "Ideal gases at 1 bar, of rigid rotors with unscaled harmonic vibrations, each in one conformer. The entropy of modes under about 100 cm⁻¹ is damped by Grimme's formula. All the methods share these terms.", "rates": "Transition-state theory from the free reactants over each saddle, with Eckart's tunnelling. That is in series with their meeting, as hard spheres 5 Å across, and with the products' parting, by detailed balance with such a meeting (or for a single product, with its falling apart at kT/h). They're forward rates, in the limit of high pressure, with any complex in a steady state. An error of 10 kJ/mol changes one eightfold at 300 °C. The shared entropies' error can be tenfold too, and isn't in the spread."}, "known_errors": ["Against measurements on small molecules, ωB97M-V missed three of our five marks. Its reaction enthalpies are off by 7 kJ/mol on average (8%) in 27 cases with no transition metal, which passed, and by 20 (24%) in 14 with one, which missed. Its 16 rates of abstraction are off threefold on average, which passed. Its 12 other rates are off twentyfold, and their changes between like cases by 106%, which missed. The worst are its only two of transition metals: Ti(NMe2)4 with NH3 is ten million times too slow, for no known reason, and Fe(CO)4 with H2, which changes spin, 20,000 times too fast. Its 20 activation energies are off by 7 kJ/mol (42%), which missed. In that order CCSD(T), which lacks that Ti case, is off by 6%, 16%, elevenfold, eightfold and 21%. Four more cases have no calculated rate. Nearly all the rates are of silanes and germanes, and none is of Mo, W, Ru, Rh or Ir, nor of an exchange between centres, a silylation, an addition to an oxo or a transfer of O.", "In 47 random cases with a rate, most of them small, a separate search from other random starts gave one over ten times higher in 1 (2%), by 300,000 times, and over ten times lower in 2.", "DFT refines only the potential's lowest saddle for a stage, unless that fails. "], "molecules": {"TaBr5": {"spin": "singlet", "reacting_bonds": ["Ta–Br 2.46 Å, order 1.15"], "charges_e": ["Ta +0.48"], "dipole_D": 0.01, "symmetry_number": 6}, "SiCl3": {"spin": "doublet", "dipole_D": 0.59, "symmetry_number": 3}, "TaBr4": {"spin": "doublet", "charges_e": ["Ta +0.42"], "dipole_D": 0.01, "symmetry_number": 4}, "SiBrCl3": {"spin": "singlet", "reacting_bonds": ["Si–Br 2.18 Å, order 1.25"], "charges_e": ["Si +0.32"], "dipole_D": 0.09, "symmetry_number": 3}}, "reaction_enthalpy_at_298_K_kJ_mol": {"ωB97M-V": -133.9, "PW6B95-D3(BJ)": -101.7, "PBE0-D3(BJ)": -103.5, "r²SCAN-D4": -88.8, "CCSD(T)": -111.7, "range": "45.1 kJ/mol, 42% of their mean size", "signs": "agree"}, "of_which_zero_point_kJ_mol": 1.9, "reaction_entropy_at_298_K_J_mol_K": 5.5, "ωB97M-V_reaction_free_energy_at_1_bar_kJ_mol": {"100 °C": -135.8, "200 °C": -135.9, "300 °C": -136.0, "400 °C": -136.0}, "paths": [{"whole_spin": "doublet", "tries": 80, "path": "The lowest found. A lower one may exist.", "stages": [{"no_barrier": "On the potential the free reactants can fall together into the products' complex with no barrier. ωB97X-D3(BJ) single points at 19 places on that approach, from +3 to -140 kJ/mol over those molecules in their lowest spins, show none over 4 kJ/mol, though one between two of them wouldn't show, and that functional and basis tend to bind more than ωB97M-V does."}], "lowest_complexes_found": [{"what": "the products' complex", "enthalpy_over_the_free_reactants_at_298_K_kJ_mol": {"ωB97M-V": -120.5, "PW6B95-D3(BJ)": -96.0, "PBE0-D3(BJ)": -88.8, "r²SCAN-D4": -60.8, "range": "59.7 kJ/mol, 65% of their mean size", "signs": "agree"}, "entropy_at_298_K_J_mol_K": -170.8, "parting": ["Ta–Br 2.89 Å, order 0.28"], "forming": ["Si–Br 2.21 Å, order 1.11"], "other_bonds_between_the_two": ["Ta–Cl 2.84 Å, order 0.24"], "charge_on_the_first_reactants_atoms_e": -0.26, "spin_on_them": 0.96}]}], "rates": {"no_saddle": "The methods enter only by the reaction's free energy, so their agreement says nothing of the rate's error.", "°C": [100, 200, 300, 400], "log10_rate_constant_cm3_per_molecule_and_s": {"hard spheres": [-9.7, -9.6, -9.6, -9.5]}, "ωB97M-V_log10_chance_per_collision": [0.0, 0.0, 0.0, 0.0], "ωB97M-V_limited_at_300_°C_by": "the reactants' meeting, so this is only a ceiling, and the need to line up can make the real rate far lower"}, "doubts": ["An open 5d shell has strong spin–orbit coupling, which is left out, and can move these energies by tens of kJ/mol."], "run_times": ["search over shapes, conformers and spins, with the learned potential OrbMol-v2, 4 runs (4 to 6 atoms): 13 to 25 s each on 4 vCPUs (AMD EPYC).", "ωB97X-D3(BJ) relaxations and vibrations, and single points in four functionals, in PySCF, 2 runs (5 to 6 atoms): 165 to 1,615 s each on 8 vCPUs (AMD EPYC).", "ωB97X-D3(BJ) relaxations and vibrations, and single points in four functionals, in PySCF (4 atoms): 217 s on 4 vCPUs (AMD EPYC).", "ωB97X-D3(BJ) relaxations and vibrations, and single points in four functionals, in PySCF (5 atoms): 1,594 s on 16 vCPUs (Intel Xeon).", "search for a reaction's path, with the learned potential OrbMol-v2 (10 atoms): 152 s on 16 vCPUs (AMD EPYC).", "ωB97X-D3(BJ) single points along a path, in PySCF (10 atoms): 6,992 s on 32 vCPUs (AMD EPYC).", "ωB97X-D3(BJ) relaxation of a complex, its vibrations, and single points in four functionals, in PySCF (10 atoms): 9,158 s on 32 vCPUs (AMD EPYC).", "CCSD(T) in a triple-zeta basis, and MP2 in that and a quadruple-zeta one, in PySCF, 2 runs (5 to 6 atoms): 2,667 to 5,633 s each on 32 vCPUs (AMD EPYC, Intel Xeon).", "CCSD(T) in a triple-zeta basis, and MP2 in that and a quadruple-zeta one, in PySCF, 2 runs (4 to 5 atoms): 267 to 302 s each on 8 vCPUs (AMD EPYC)."]}